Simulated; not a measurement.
{"material": "I-42d CuAlSe₂(110) on Cmc2₁ ZrGeTe₄(010)", "family": "junctions of semiconductors and insulators", "design": {"substrate": "ZrGeTe4", "film": "CuAlSe2", "fit": 1}, "method": "One abrupt interface between two stoichiometric slabs in vacuum, at 0 K, with the film strained to the substrate. Indices are on the axes of each space group's standard setting. Each crystal was relaxed beforehand in r²SCAN+rVV10 in VASP. The learned potential PET-MAD ranked its faces and endings, and with D3 chose the arrangement, and but for magnetic metals and some other magnets set the film's thinning and inner displacements and each slab's far face, which DFT holds as they are. r²SCAN+rVV10 in our DFT code (PAW, 480 eV, dipole correction) relaxed up to 6 Å on each side of the interface, and the same atoms of each slab alone, for up to three pairs of endings. The values are those of the pair with the highest work of separation less the cost of its two cuts, which is the potential's less what the bare slabs gain in DFT. Band edges are those of the unstrained bulk crystals in HSE06, plus any spin–orbit shift from r²SCAN in VASP, lined up by the atoms' potentials in each slab's middle, and followed to the interface along any field there.", "check_against_measurements": {"summary": "The valence offsets were compared with published measurements on 103 pairs, whatever face was measured, and the conduction offsets on 40, many of them derived from measured gaps. They were 0.91 and 0.93 eV off (root mean square). Half of the valence offsets were within 0.38 eV, but 19 missed by over 1 eV, and the worst by 3.9 eV. Sorted afterwards, those with a face that is said to be made neutral by a partly filled plane, or with a warning of a field, did no better than predicting no change, and those with a gap of over 6 eV were about 1.2 eV off. The work and the dipole are unchecked. About a fifth of the library was added after this comparison: most of its magnets, ordered alloys and semimetals, every crystal of over 24 atoms, and those with Pr, Nd or a noble gas.", "properties": {"valence offset": {"bar": "missed, with a mean error in a change of 0.92 eV, against a bar of 0.35 and 1.76 for predicting no change", "least_change_taken_as_resolved": "0.95 eV"}, "conduction offset": {"bar": "missed, with a mean error in a change of 0.70 eV, against a bar of 0.35 and 1.42 for predicting no change", "least_change_taken_as_resolved": "0.95 eV"}}}, "known_limit": "Our DFT code often warns that a k-mesh, which is shifted off Γ, lacks the crystal's symmetry. For 107 bulk crystals with that warning, the HSE06 gaps were within 0.1 eV of VASP's. Its effect on the slabs is untested.", "warnings": ["Spin–orbit coupling may close or invert ZrGeTe₄'s gap, which these edges don't allow for, so they may be out by a few tenths of an eV.", "Nothing tests how far the two crystals would react in time, or whether this interface could be grown. Other faces, endings or oxygen contents can give very different values."], "substrate": {"formula": "ZrGeTe4", "space_group": "Cmc2_1", "lattice_lengths_A": [3.995, 16.255, 11.091], "face": "(010)", "cells_in_the_ending": 1, "outer_planes_before_relaxing": "Te, Te at 1.3 Å, Te at 1.7 Å, Zr at 2.2 Å", "on_the_relaxed_bare_face": "each element's outermost atom lies at a depth of 0.0 Å for Te, 2.2 Å for Zr and 3.4 Å for Ge", "hse06_gap_eV": 0.64, "r2scan_rvv10_gap_without_spin_orbit_coupling_eV": 0.45, "spin_orbit_coupling_included": true, "bare_ionisation_energy_eV": 4.75, "bare_electron_affinity_eV": 4.12}, "film": {"formula": "CuAlSe2", "space_group": "I-42d", "lattice_lengths_A": [5.575, 5.575, 11.013], "face": "(110)", "cells_in_the_ending": 1, "outer_planes_before_relaxing": "CuAlSe₂, CuAlSe₂ at 2.0 Å", "on_the_relaxed_bare_face": "each element's outermost atom lies at a depth of 0.0 Å for Se, 0.9 Å for Cu and 1.0 Å for Al", "note": "The lattice lengths are the unstrained crystal's, and the bare levels the strained film's.", "hse06_gap_eV": 2.31, "r2scan_rvv10_gap_without_spin_orbit_coupling_eV": 1.52, "spin_orbit_coupling_included": true, "bare_ionisation_energy_eV": 6.02, "bare_electron_affinity_eV": 3.71}, "fit": "2 cells of CuAlSe₂(110) on 2 of ZrGeTe₄(010), with [1-10] along [100], in 88.6 Å² and 168 atoms; the film is strained by +1.3% and +0.7% in the plane and −0.7% along its normal", "values": {"valence_offset_eV": -0.61, "conduction_offset_eV": 1.06, "work_of_separation_J_per_m2": 0.31, "shortest_distance_across_A": 2.77, "interface_dipole_eV": 0.65, "alignment": "straddling (type I), with the lower conduction edge in ZrGeTe₄ and the higher valence edge in ZrGeTe₄"}, "standard_errors": {}, "definitions": {"valence_offset_eV": "The film's valence edge less the substrate's.", "conduction_offset_eV": "The film's conduction edge less the substrate's.", "work_of_separation_J_per_m2": "The energy to part the interface into two relaxed slabs, with the film still strained.", "shortest_distance_across_A": "The shortest distance between an atom of the substrate and one of the film.", "interface_dipole_eV": "How far joining raises the film's levels against the substrate's, from where a common vacuum level puts them."}, "search": ["the learned potential PET-MAD, with D3's dispersion, relaxed 32 placings, and has a work of separation of 0.33 J/m² for this one", "ZrGeTe₄ ends, before relaxing and in one cell of its face, in Te, Te at 1.3 Å, Te at 1.7 Å, Zr at 2.2 Å", "CuAlSe₂ ends, before relaxing and in one cell of its face, in CuAlSe₂, CuAlSe₂ at 2.0 Å"], "other_endings": [], "bonding": "shortest distance across 2.77 Å (Cu–Te, the film's atom first); contacts within 1.17 times their covalent radii and 0.7 Å of both atoms' shortest: Cu–Te 1.1 per nm² at 2.77 Å, Al–Te 1.1 per nm² at 2.85 Å", "structure": {"cell_A": [[7.99, 0.0, 0.0], [0.0, 11.091, 0.0], [0.0, 0.0, 61.44]], "symbols": "Te Te Te Zr Te Ge Ge Te Zr Te Te Te Te Te Te Zr Te Ge Ge Te Zr Te Te Te Te Te Te Zr Te Ge Ge Te Zr Te Te Te Te Te Te Zr Te Ge Ge Te Zr Te Te Te Te Te Te Zr Te Ge Ge Te Zr Te Te Te Te Te Te Zr Te Ge Ge Te Zr Te Te Te Se Cu Al Se Se Cu Al Se Se Cu Al Se Se Cu Al Se Se Cu Al Se Se Cu Al Se Se Cu Al Se Se Cu Al Se Se Cu Al Se Se Cu Al Se Se Cu Al Se Se Cu Al Se Se Cu Al Se Se Cu Al Se Se Cu Al Se Se Cu Al Se Se Cu Al Se Se Cu Al Se Se Cu Al Se Se Cu Al Se Se Cu Al Se Se Cu Al Se Se Cu Al Se Se Cu Al Se", "substrate_atoms": 72, "positions_from_the_learned_potential_A": [[4.0, 10.73, 6.88], [4.0, 2.08, 8.12], [1.99, 8.04, 8.48], [2.0, 0.02, 9.0], [2.0, 4.7, 10.12], [3.99, 7.69, 10.24], [2.0, 2.13, 10.92], [4.0, 10.26, 11.04], [4.0, 5.55, 12.15], [4.0, 2.52, 12.67], [2.0, 7.61, 13.0], [2.0, 5.22, 14.33], [2.0, 10.76, 14.92], [2.0, 2.07, 16.26], [0.0, 8.07, 16.59], [4.0, 0.01, 17.11], [0.0, 4.7, 18.24], [2.0, 7.66, 18.34], [0.0, 2.12, 19.04], [2.0, 10.24, 19.14], [2.0, 5.55, 20.28], [2.0, 2.52, 20.79], [4.0, 7.61, 21.13], [4.0, 5.22, 22.46], [4.0, 10.76, 23.05], [4.0, 2.07, 24.39], [2.0, 8.07, 24.72], [1.99, 0.0, 25.21], [1.99, 4.71, 26.33], [3.99, 7.68, 26.46], [1.98, 2.14, 27.13], [4.0, 10.25, 27.26], [3.97, 5.56, 28.37], [3.98, 2.51, 28.87], [2.0, 7.63, 29.16], [2.0, 5.29, 30.59], [0.01, 10.73, 6.88], [0.0, 2.08, 8.12], [5.99, 8.04, 8.48], [5.99, 0.02, 9.0], [5.99, 4.7, 10.12], [7.99, 7.69, 10.24], [5.99, 2.13, 10.92], [0.0, 10.26, 11.04], [7.99, 5.55, 12.15], [7.99, 2.52, 12.67], [5.99, 7.61, 13.0], [5.99, 5.22, 14.33], [5.99, 10.76, 14.92], [5.99, 2.07, 16.26], [4.0, 8.07, 16.59], [7.99, 0.01, 17.11], [4.0, 4.7, 18.24], [5.99, 7.66, 18.34], [4.0, 2.12, 19.04], [5.99, 10.24, 19.14], [5.99, 5.55, 20.28], [5.99, 2.52, 20.79], [7.99, 7.61, 21.13], [7.99, 5.22, 22.46], [7.99, 10.76, 23.05], [7.99, 2.07, 24.39], [5.99, 8.07, 24.72], [5.99, 0.0, 25.21], [6.0, 4.71, 26.36], [0.0, 7.67, 26.46], [5.99, 2.13, 27.13], [7.99, 10.25, 27.26], [0.03, 5.56, 28.38], [7.98, 2.51, 28.9], [6.0, 7.59, 29.17], [5.98, 5.24, 30.6], [6.06, 5.36, 54.56], [7.97, 4.42, 53.59], [4.21, 4.48, 53.52], [6.11, 10.95, 54.17], [7.95, 8.03, 52.27], [5.93, 6.39, 52.43], [6.01, 1.24, 52.25], [4.07, 8.06, 52.2], [6.04, 10.91, 50.28], [4.03, 3.97, 50.37], [0.09, 3.96, 50.3], [6.07, 5.31, 50.26], [4.07, 8.13, 48.34], [6.05, 1.22, 48.33], [6.05, 6.76, 48.33], [0.05, 8.13, 48.33], [6.04, 5.36, 46.38], [0.06, 4.0, 46.37], [4.05, 3.99, 46.38], [6.06, 10.91, 46.37], [0.07, 8.13, 44.42], [6.05, 6.77, 44.42], [6.05, 1.22, 44.42], [4.04, 8.13, 44.41], [6.04, 10.9, 42.47], [4.05, 4.0, 42.46], [0.06, 3.99, 42.46], [6.06, 5.36, 42.45], [4.07, 8.13, 40.51], [6.05, 1.22, 40.5], [6.05, 6.76, 40.5], [0.05, 8.13, 40.5], [6.04, 5.36, 38.55], [0.06, 4.0, 38.54], [4.05, 3.99, 38.54], [6.06, 10.91, 38.54], [0.07, 8.1, 36.62], [6.04, 6.74, 36.56], [6.07, 1.19, 36.58], [4.05, 8.14, 36.59], [6.07, 10.84, 34.67], [3.92, 3.72, 34.49], [7.97, 4.05, 34.66], [5.95, 5.32, 34.62], [4.05, 8.16, 32.64], [1.95, 6.9, 32.84], [6.11, 6.94, 32.83], [0.01, 8.22, 32.46], [2.07, 10.9, 54.56], [3.97, 9.96, 53.59], [0.21, 10.02, 53.52], [2.11, 5.41, 54.17], [3.96, 2.48, 52.27], [1.94, 0.85, 52.43], [2.01, 6.78, 52.25], [0.07, 2.51, 52.2], [2.04, 5.36, 50.28], [0.04, 9.52, 50.37], [4.08, 9.51, 50.3], [2.07, 10.86, 50.26], [0.07, 2.59, 48.34], [2.06, 6.77, 48.33], [2.05, 1.22, 48.33], [4.04, 2.58, 48.33], [2.04, 10.9, 46.38], [4.05, 9.54, 46.37], [0.06, 9.53, 46.38], [2.07, 5.36, 46.37], [4.07, 2.59, 44.42], [2.06, 1.22, 44.42], [2.05, 6.76, 44.42], [0.05, 2.58, 44.41], [2.04, 5.36, 42.47], [0.06, 9.54, 42.46], [4.05, 9.53, 42.46], [2.07, 10.91, 42.45], [0.07, 2.59, 40.51], [2.06, 6.77, 40.5], [2.05, 1.22, 40.5], [4.04, 2.58, 40.5], [2.04, 10.9, 38.55], [4.05, 9.54, 38.54], [0.06, 9.53, 38.54], [2.07, 5.36, 38.54], [4.08, 2.55, 36.62], [2.05, 1.2, 36.46], [2.08, 6.76, 36.58], [0.05, 2.59, 36.6], [2.04, 5.32, 34.67], [7.97, 9.29, 34.54], [4.06, 9.49, 34.59], [2.01, 10.77, 34.6], [0.18, 2.66, 32.73], [6.07, 1.66, 33.28], [2.26, 1.74, 33.49], [4.11, 2.59, 32.41]], "relaxed_positions_A": [[4.0, 10.73, 6.88], [4.0, 2.08, 8.12], [1.99, 8.04, 8.48], [2.0, 0.02, 9.0], [2.0, 4.7, 10.12], [3.99, 7.69, 10.24], [2.0, 2.13, 10.92], [4.0, 10.26, 11.04], [4.0, 5.55, 12.15], [4.0, 2.52, 12.67], [2.0, 7.61, 13.0], [2.0, 5.22, 14.33], [2.0, 10.76, 14.92], [2.0, 2.07, 16.26], [0.0, 8.07, 16.59], [4.0, 0.01, 17.11], [0.0, 4.7, 18.24], [2.0, 7.66, 18.34], [0.0, 2.12, 19.04], [2.0, 10.24, 19.14], [2.0, 5.55, 20.28], [2.0, 2.52, 20.79], [4.0, 7.61, 21.13], [4.0, 5.22, 22.46], [4.0, 10.76, 23.05], [4.0, 2.07, 24.39], [2.0, 8.07, 24.72], [2.0, 0.01, 25.24], [1.99, 4.71, 26.34], [3.99, 7.67, 26.46], [1.99, 2.13, 27.16], [4.0, 10.25, 27.27], [3.97, 5.56, 28.38], [3.99, 2.51, 28.89], [2.0, 7.63, 29.18], [2.01, 5.28, 30.62], [0.01, 10.73, 6.88], [0.0, 2.08, 8.12], [5.99, 8.04, 8.48], [5.99, 0.02, 9.0], [5.99, 4.7, 10.12], [7.99, 7.69, 10.24], [5.99, 2.13, 10.92], [0.0, 10.26, 11.04], [7.99, 5.55, 12.15], [7.99, 2.52, 12.67], [5.99, 7.61, 13.0], [5.99, 5.22, 14.33], [5.99, 10.76, 14.92], [5.99, 2.07, 16.26], [4.0, 8.07, 16.59], [7.99, 0.01, 17.11], [4.0, 4.7, 18.24], [5.99, 7.66, 18.34], [4.0, 2.12, 19.04], [5.99, 10.24, 19.14], [5.99, 5.55, 20.28], [5.99, 2.52, 20.79], [7.99, 7.61, 21.13], [7.99, 5.22, 22.46], [7.99, 10.76, 23.05], [7.99, 2.07, 24.39], [5.99, 8.07, 24.72], [6.0, 0.01, 25.23], [6.0, 4.7, 26.38], [0.01, 7.67, 26.46], [6.0, 2.12, 27.16], [7.99, 10.24, 27.27], [0.03, 5.56, 28.39], [7.99, 2.51, 28.93], [6.0, 7.6, 29.17], [5.97, 5.27, 30.63], [6.06, 5.35, 54.58], [7.97, 4.41, 53.62], [4.21, 4.47, 53.55], [6.11, 10.95, 54.2], [7.95, 8.02, 52.3], [5.93, 6.38, 52.46], [6.01, 1.23, 52.27], [4.07, 8.05, 52.23], [6.04, 10.9, 50.31], [4.04, 3.96, 50.4], [0.09, 3.95, 50.33], [6.07, 5.3, 50.29], [4.07, 8.12, 48.37], [6.05, 1.21, 48.36], [6.05, 6.75, 48.36], [0.05, 8.12, 48.35], [6.04, 5.35, 46.41], [0.06, 3.99, 46.4], [4.05, 3.98, 46.4], [6.06, 10.9, 46.4], [0.07, 8.12, 44.45], [6.05, 6.76, 44.44], [6.05, 1.21, 44.45], [4.04, 8.12, 44.44], [6.04, 10.89, 42.5], [4.06, 3.99, 42.48], [0.06, 3.98, 42.49], [6.06, 5.35, 42.48], [4.07, 8.12, 40.54], [6.05, 1.21, 40.53], [6.05, 6.75, 40.53], [0.05, 8.12, 40.52], [6.04, 5.35, 38.58], [0.06, 3.99, 38.57], [4.05, 3.98, 38.57], [6.06, 10.9, 38.57], [0.07, 8.09, 36.63], [6.04, 6.75, 36.6], [6.07, 1.18, 36.61], [4.05, 8.13, 36.61], [6.07, 10.85, 34.67], [3.93, 3.73, 34.51], [7.98, 4.03, 34.68], [5.94, 5.3, 34.67], [4.05, 8.15, 32.65], [1.95, 6.89, 32.87], [6.11, 6.95, 32.92], [0.02, 8.21, 32.5], [2.07, 10.89, 54.58], [3.97, 9.95, 53.62], [0.22, 10.02, 53.55], [2.11, 5.4, 54.2], [3.96, 2.47, 52.3], [1.94, 0.84, 52.46], [2.02, 6.77, 52.27], [0.07, 2.5, 52.23], [2.05, 5.35, 50.31], [0.04, 9.51, 50.4], [4.08, 9.5, 50.33], [2.08, 10.85, 50.29], [0.07, 2.58, 48.37], [2.06, 6.76, 48.36], [2.06, 1.21, 48.36], [4.04, 2.58, 48.35], [2.04, 10.89, 46.41], [4.06, 9.53, 46.4], [0.06, 9.52, 46.4], [2.07, 5.35, 46.4], [4.07, 2.58, 44.45], [2.06, 1.21, 44.44], [2.06, 6.75, 44.45], [0.05, 2.58, 44.44], [2.04, 5.35, 42.5], [0.06, 9.53, 42.48], [4.05, 9.52, 42.49], [2.07, 10.9, 42.48], [0.07, 2.58, 40.54], [2.06, 6.76, 40.53], [2.06, 1.21, 40.53], [4.04, 2.58, 40.52], [2.04, 10.89, 38.58], [4.06, 9.53, 38.57], [0.06, 9.52, 38.57], [2.07, 5.35, 38.57], [4.07, 2.54, 36.64], [2.04, 1.19, 36.51], [2.07, 6.76, 36.62], [0.05, 2.58, 36.62], [2.03, 5.32, 34.69], [7.97, 9.32, 34.56], [4.06, 9.49, 34.61], [2.01, 10.78, 34.62], [0.18, 2.66, 32.74], [6.05, 1.65, 33.27], [2.26, 1.77, 33.53], [4.1, 2.62, 32.42]], "largest_force_eV_per_A": 0.03}, "run_times": ["structure search with the learned potential PET-MAD and D3 (168 atoms): 290 s on 16 vCPUs (AMD EPYC).", "r²SCAN+rVV10 potentials and edges of a bulk crystal in our DFT code, 2 runs (8 to 12 atoms): 7 to 12 s each on 16 vCPUs (AMD EPYC).", "HSE06 band edges of a bulk crystal in our DFT code, 2 runs (8 to 12 atoms): 10 to 29 s each on 16 vCPUs (AMD EPYC).", "r²SCAN+rVV10 relaxation of a slab in our DFT code, 3 runs (72 to 168 atoms): 102 to 513 s each on 16 vCPUs (AMD EPYC, Intel Xeon).", "r²SCAN+rVV10 single point of a slab in our DFT code, 3 runs (72 to 168 atoms): 79 to 398 s each on 16 vCPUs (AMD EPYC, Intel Xeon)."]}